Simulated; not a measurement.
{"series": "Pairs of Zn on a site of Ga with a defect on a site of As in In0.5Ga0.5As ordered in (001) planes, at the charge 0", "what_changes": "the partner", "about": "These values are gathered from the members' own records, and the series may have further members that aren't given here. A pair of members is compared in the methods that have both. The methods disagree on it if two put it in opposite orders, each by more than any stated margin, and it's otherwise too close to tell if one is within that margin. Signs are counted likewise. A percentage is null where the mean size is within the margin. Agreement between methods doesn't show that they're right.", "quantities": [{"quantity": "the relaxation volume, in Å³", "methods_and_checks": ["Plane-wave PAW DFT, from supercells' stresses, with each method on its own lattice. Against measurements, and as a share of their mean size, HSE06 missed the volumes of 12 dopants in Si, Ge, GaAs and diamond by 20% on average, the pressure shifts of 16 levels in Si, Ge, GaAs and InP by 19%, and the traceless dipoles of 6 defects in Si and diamond by 26%, with every clear sign right. Most of those levels' shifts are largely the band's own. No other host was checked, and so no oxide or nitride."], "members": [{"member": "S on a site of As", "HSE06": -4.3, "DD-r²SCAN": -4.6, "r²SCAN": -5.0}, {"member": "Te on a site of As", "HSE06": 12.3, "DD-r²SCAN": 12.0, "r²SCAN": 11.9}, {"member": "a vacancy of As", "HSE06": -11.1, "DD-r²SCAN": -12.0, "r²SCAN": -12.5}], "agreement": {"margin": 0.7, "all methods": {"on_each_member's_sign": {"agree": 3, "disagree": 0}, "on_each_pair's_order": {"agree": 3, "disagree": 0}}, "DD-r²SCAN against HSE06": {"on_each_member's_sign": {"agree": 3, "disagree": 0}, "on_each_pair's_order": {"agree": 3, "disagree": 0}, "mean_difference": -0.5, "mean_absolute_difference_as_percent_of_the_mean_size": 5.4, "mean_absolute_difference_in_changes_between_members_as_percent_of_their_mean_size": 2.6}, "r²SCAN against HSE06": {"on_each_member's_sign": {"agree": 3, "disagree": 0}, "on_each_pair's_order": {"agree": 3, "disagree": 0}, "mean_difference": -0.833, "mean_absolute_difference_as_percent_of_the_mean_size": 9.0, "mean_absolute_difference_in_changes_between_members_as_percent_of_their_mean_size": 4.3}}}]}